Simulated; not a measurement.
{"material": "CaAu2", "structure_type": "space group Imma", "space_group": "Imma (74)", "method": "Plane-wave PAW DFT, on a perfect, fully ordered crystal. r²SCAN, PBEsol and RPBE each relaxed it at 0 K within its space group, and searched its primitive cell for a lower electronic or magnetic state. Each keeps its own lattice. The main method is r²SCAN, whose lattice and moments any further method takes, with no such search. Spin–orbit coupling is left out unless it's named. The values are thermal means at 295 K over the interpolated bands' Fermi surface, of both spins. ρλ is the resistivity times the mean free path if every state has the same path, and at equal specularity and reflection a lower one usually means that walls and grain boundaries cost less. Its mean is that of the mean conductivity. The ballistic conductance is per area of the named plane. Sheets are counted in the double-zone scheme where the space group sticks bands together. These values have no lab check of their own.", "conventional_cell_by_method": {"r²SCAN": {"a_A": 4.5971, "b_A": 7.079, "c_A": 8.2452}, "PBEsol": {"a_A": 4.5742, "b_A": 6.985, "c_A": 8.1621}, "RPBE": {"a_A": 4.7234, "b_A": 7.2894, "c_A": 8.359}}, "primitive_cell_in_r²SCAN": {"vectors_A": [[-2.2985, 3.5395, 4.1226], [2.2985, -3.5395, 4.1226], [2.2985, 3.5395, -4.1226]], "fractional_sites": [["Ca", 0.2921, 0.0421, 0.25], ["Ca", 0.7079, 0.9579, 0.75], ["Au", 0.7008, 0.6608, 0.04], ["Au", 0.1208, 0.6608, 0.46], ["Au", 0.8792, 0.3392, 0.54], ["Au", 0.2992, 0.3392, 0.96]]}, "by_method": {"r²SCAN": {"rho_lambda_1e-16_ohm_m2": {"along a": 12.8, "along b": 21.9, "along c": 15.0, "mean": 15.8}, "ballistic_conductance_1e15_S_m2": {"(001)": 0.484, "(100)": 0.522, "(010)": 0.371, "(110)": 0.514, "(101)": 0.518, "(011)": 0.432, "(111)": 0.505, "mean over all planes": 0.476}, "area_of_both_spins_per_A2": 19.4, "mean_speed_1e5_m_s": 9.19, "states_per_eV_and_atom": 0.305}, "PBEsol": {"rho_lambda_1e-16_ohm_m2": {"along a": 12.2, "along b": 20.5, "along c": 15.4, "mean": 15.3}, "ballistic_conductance_1e15_S_m2": {"(001)": 0.482, "(100)": 0.541, "(010)": 0.391, "(110)": 0.536, "(101)": 0.535, "(011)": 0.439, "(111)": 0.523, "mean over all planes": 0.489}, "area_of_both_spins_per_A2": 19.9, "mean_speed_1e5_m_s": 8.72, "states_per_eV_and_atom": 0.32}, "RPBE": {"rho_lambda_1e-16_ohm_m2": {"along a": 13.1, "along b": 23.2, "along c": 15.0, "mean": 16.1}, "ballistic_conductance_1e15_S_m2": {"(001)": 0.481, "(100)": 0.51, "(010)": 0.357, "(110)": 0.499, "(101)": 0.509, "(011)": 0.423, "(111)": 0.493, "mean over all planes": 0.465}, "area_of_both_spins_per_A2": 19.0, "mean_speed_1e5_m_s": 8.92, "states_per_eV_and_atom": 0.329}, "r²SCAN with spin–orbit coupling": {"rho_lambda_1e-16_ohm_m2": {"along a": 12.9, "along b": 22.6, "along c": 15.4, "mean": 16.1}, "ballistic_conductance_1e15_S_m2": {"(001)": 0.473, "(100)": 0.514, "(010)": 0.361, "(110)": 0.507, "(101)": 0.51, "(011)": 0.421, "(111)": 0.497, "mean over all planes": 0.466}, "area_of_both_spins_per_A2": 19.0, "mean_speed_1e5_m_s": 8.75, "states_per_eV_and_atom": 0.315}, "LAK": {"rho_lambda_1e-16_ohm_m2": {"along a": 13.2, "along b": 23.2, "along c": 15.0, "mean": 16.2}, "ballistic_conductance_1e15_S_m2": {"(001)": 0.478, "(100)": 0.507, "(010)": 0.354, "(110)": 0.497, "(101)": 0.504, "(011)": 0.422, "(111)": 0.491, "mean over all planes": 0.463}, "area_of_both_spins_per_A2": 18.9, "mean_speed_1e5_m_s": 9.3, "states_per_eV_and_atom": 0.295}, "TASK": {"rho_lambda_1e-16_ohm_m2": {"along a": 13.6, "along b": 23.3, "along c": 14.6, "mean": 16.2}, "ballistic_conductance_1e15_S_m2": {"(001)": 0.484, "(100)": 0.494, "(010)": 0.355, "(110)": 0.486, "(101)": 0.5, "(011)": 0.424, "(111)": 0.486, "mean over all planes": 0.462}, "area_of_both_spins_per_A2": 18.8, "mean_speed_1e5_m_s": 9.88, "states_per_eV_and_atom": 0.276}, "HSE06": {"rho_lambda_1e-16_ohm_m2": {"along a": 12.2, "along b": 20.7, "along c": 14.8, "mean": 15.2}, "ballistic_conductance_1e15_S_m2": {"(001)": 0.498, "(100)": 0.546, "(010)": 0.393, "(110)": 0.537, "(101)": 0.541, "(011)": 0.447, "(111)": 0.527, "mean over all planes": 0.495}, "area_of_both_spins_per_A2": 20.2, "mean_speed_1e5_m_s": 10.5, "states_per_eV_and_atom": 0.276}}, "mean_rho_lambda": {"range_across_methods_as_percent_of_their_mean": 6.8, "over_copper's_in_the_same_functional": {"r²SCAN": 2.4, "PBEsol": 2.35, "RPBE": 2.33, "r²SCAN with spin–orbit coupling": 2.44, "LAK": 2.46, "TASK": 2.47, "HSE06": 2.3}}, "sheets_in_r²SCAN_at_0_K_with_at_least_1_percent_of_the_area": [{"copies": 1, "form": "open", "percent_of_the_area": 53.0, "mean_speed_1e5_m_s": 9.1}, {"copies": 1, "form": "open", "percent_of_the_area": 41.0, "mean_speed_1e5_m_s": 9.24}, {"copies": 2, "form": "closed, around electrons", "percent_of_the_area": 4.8, "mean_speed_1e5_m_s": 8.42}], "percent_of_the_projected_states_within_0.1_eV_of_the_Fermi_level_in_r²SCAN": {"Ca s": 27, "Ca p": 4, "Ca d": 12, "Au s": 25, "Au p": 21, "Au d": 11}, "run_times": ["r²SCAN relaxation of the crystal, with a search for lower electronic states, in the DFT code (6 atoms): 598 s on 32 vCPUs (AMD EPYC 9755).", "PBEsol relaxation of the crystal, with a search for lower electronic states, in the DFT code (6 atoms): 199 s on 32 vCPUs (AMD EPYC).", "RPBE relaxation of the crystal, with a search for lower electronic states, in the DFT code (6 atoms): 330 s on 32 vCPUs (Intel Xeon).", "r²SCAN Fermi surface, in the DFT code (6 atoms): 54 s on 16 vCPUs (AMD EPYC 9755).", "PBEsol Fermi surface, in the DFT code (6 atoms): 33 s on 16 vCPUs (Intel Xeon).", "RPBE Fermi surface, in the DFT code (6 atoms): 27 s on 16 vCPUs (AMD EPYC 9755).", "r²SCAN with spin–orbit coupling Fermi surface, in the DFT code (6 atoms): 144 s on 16 vCPUs (Intel Xeon 6975P-C).", "LAK Fermi surface, in the DFT code (6 atoms): 50 s on 16 vCPUs (Intel Xeon).", "TASK Fermi surface, in the DFT code (6 atoms): 53 s on 16 vCPUs (Intel Xeon).", "HSE06 Fermi surface, in the DFT code (6 atoms): 86 s on 16 vCPUs (Intel Xeon 6975P-C)."]}